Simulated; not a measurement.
{"reaction": "Ru(CH2CHCHCH2)(PhEt) + O → Ru(cyclo[C(CH2CH2)CHCHCHCHCH])(CH2CHCHCH2) + OH", "what": "Abstraction in the gas: O takes H from C.", "abbreviations": {"PhEt": "ethylbenzene, C8H10", "CH2CHCHCH2": "butadiene"}, "about": "One reaction of two uncharged molecules in the gas. The first is a precursor for atomic layer or chemical vapour deposition, a fragment of one or the product of its earlier exchanges, and the other a co-reactant, etchant, by-product or radical that it may meet. Such reactions run where doses overlap, and are only analogues of those on a surface. The reaction was listed by rule, so the same pair may react faster in another way, and its molecules may never have been made. Each is taken as a monomer, though some, such as BH3 and many of Al's, dimerise. Formulas show which atoms are joined, and no multiple bonds.", "method": {"program": "PySCF 2.15.1, in Gaussian basis sets with density fitting. Elements beyond Kr have scalar-relativistic core potentials, and lighter ones no relativity.", "search": "The learned potential OrbMol-v2 searched each molecule's shapes, conformers and spins. It sought the path from random guesses with the bonds half made, and by drawing the free molecules together, and followed each saddle down on both sides. Isomers of one complex are taken to interconvert freely.", "structures": "The lowest few forms of each molecule and the lowest path's saddles were relaxed in ωB97X-D3(BJ), in def2-TZVP with def2-SVP on C and H. So were that path's intermediates, and the reactants' complex and the deepest one where the potential binds them by over 34 kJ/mol, in one whole spin. That functional also gave the harmonic vibrations (by finite differences), the dipoles, the Mayer bond orders and the Hirshfeld charges, whose free atoms are spherical, spin-restricted Hartree–Fock ones. A structure that is marked as repeated is ωB97X-V's instead, as are its vibrations.", "energies": "Single points on those structures in def2-TZVPD, with no counterpoise correction. ωB97M-V is the main method, and each molecule has the spin that is lowest in it. Open shells are unrestricted, and so is a singlet saddle, pair's complex or molecule with a partly filled d shell, where ωB97X-D3(BJ) finds that lower. Those states were tested for stability only in that functional, from which the others start. The d⁰ molecules of Cr, Ru and Os were tested too, unless a doubt says otherwise, but are taken as open shells only where all four functionals prefer that by 8 kJ/mol or more, since exact exchange favours it. Other singlet molecules are restricted and untested. r²SCAN has no exact exchange, and usually puts barriers too low. Spin–orbit coupling is left out, but for the levels of free O, OH and halogen atoms, which are from separate first-order PBE0 runs in our DFT code.", "thermal_terms": "Ideal gases at 1 bar, of rigid rotors with unscaled harmonic vibrations, each in one conformer. The entropy of modes under about 100 cm⁻¹ is damped by Grimme's formula. All the methods share these terms.", "rates": "Transition-state theory from the free reactants over each saddle, with Eckart's tunnelling. That is in series with their meeting, as hard spheres 5 Å across, and with the products' parting, by detailed balance with such a meeting (or for a single product, with its falling apart at kT/h). They're forward rates, in the limit of high pressure, with any complex in a steady state. An error of 10 kJ/mol changes one eightfold at 300 °C. The shared entropies' error can be tenfold too, and isn't in the spread."}, "known_errors": ["Against measurements on small molecules, ωB97M-V missed three of our five marks. Its reaction enthalpies are off by 7 kJ/mol on average (8%) in 27 cases with no transition metal, which passed, and by 20 (24%) in 14 with one, which missed. Its 16 rates of abstraction are off threefold on average, which passed. Its 12 other rates are off twentyfold, and their changes between like cases by 106%, which missed. The worst are its only two of transition metals: Ti(NMe2)4 with NH3 is ten million times too slow, for no known reason, and Fe(CO)4 with H2, which changes spin, 20,000 times too fast. Its 20 activation energies are off by 7 kJ/mol (42%), which missed. In that order CCSD(T), which lacks that Ti case, is off by 6%, 16%, elevenfold, eightfold and 21%. Four more cases have no calculated rate. Nearly all the rates are of silanes and germanes, and none is of Mo, W, Ru, Rh or Ir, nor of an exchange between centres, a silylation, an addition to an oxo or a transfer of O.", "In 47 random cases with a rate, most of them small, a separate search from other random starts gave one over ten times higher in 1 (2%), by 300,000 times, and over ten times lower in 2.", "DFT refines only the potential's lowest saddle for a stage, unless that fails. "], "molecules": {"Ru(CH2CHCHCH2)(PhEt)": {"spin": "singlet", "reacting_bonds": ["C–H 1.10 Å, order 0.97"], "charges_e": ["Ru +0.32", "C -0.12"], "dipole_D": 2.41, "symmetry_number": 1}, "O": {"spin": "triplet", "dipole_D": 0.0, "symmetry_number": 1}, "Ru(cyclo[C(CH2CH2)CHCHCHCHCH])(CH2CHCHCH2)": {"spin": "doublet", "charges_e": ["Ru +0.32"], "dipole_D": 2.38, "symmetry_number": 1}, "OH": {"spin": "doublet", "reacting_bonds": ["O–H 0.98 Å, order 0.99"], "charges_e": ["O -0.17"], "dipole_D": 1.75, "symmetry_number": 1}}, "reaction_enthalpy_at_298_K_kJ_mol": {"ωB97M-V": -7.7, "PW6B95-D3(BJ)": -7.6, "PBE0-D3(BJ)": -14.7, "r²SCAN-D4": -32.9, "range": "25.3 kJ/mol, 161% of their mean size", "signs": "agree"}, "of_which_zero_point_kJ_mol": -17.0, "reaction_entropy_at_298_K_J_mol_K": 27.6, "ωB97M-V_reaction_free_energy_at_1_bar_kJ_mol": {"100 °C": -18.2, "200 °C": -21.6, "300 °C": -25.2, "400 °C": -29.0}, "paths": [{"whole_spin": "triplet", "tries": 224, "path": "The lowest found. A lower one may exist.", "stages": [{"repeated": "So it was repeated in ωB97X-V, which gave any structure and vibrations here. ", "saddle_between": "the reactants' complex and the products' complex, by descents on the potential, whose saddle is like this one", "imaginary_mode_cm-1": "1886i", "enthalpy_over_the_free_reactants_at_298_K_kJ_mol": {"ωB97M-V": -90.4, "PW6B95-D3(BJ)": -104.7, "PBE0-D3(BJ)": -115.5, "r²SCAN-D4": -157.8, "range": "67.4 kJ/mol, 58% of their mean size", "signs": "agree"}, "of_which_zero_point_kJ_mol": -16.6, "entropy_at_298_K_J_mol_K": -117.7, "parting": ["C–H 1.38 Å, order 0.48"], "forming": ["O–H 1.13 Å, order 0.58"], "other_bonds_between_the_two": ["Ru–O 1.90 Å, order 0.85"], "charge_on_the_first_reactants_atoms_e": 0.39, "spin_on_them": 1.59, "structure_Å": "Ru 0.00 0.00 0.00; C -0.41 1.89 0.74; H -1.07 1.98 1.62; H 0.52 2.46 0.83; C -1.05 1.73 -0.54; H -2.14 1.72 -0.63; C -0.26 1.34 -1.66; H -0.76 1.02 -2.58; C 1.13 1.08 -1.43; H 1.67 0.57 -2.23; H 1.74 1.79 -0.86; C -0.67 -3.24 1.41; H -1.12 -3.48 2.38; H -0.09 -2.01 1.67; H 0.15 -3.93 1.15; C -1.65 -2.92 0.32; H -2.41 -2.22 0.70; H -2.21 -3.84 0.03; C -1.06 -2.36 -0.97; C 0.32 -2.40 -1.26; H 1.03 -2.75 -0.50; C 0.79 -2.05 -2.53; H 1.87 -2.11 -2.74; C -0.09 -1.66 -3.53; H 0.28 -1.41 -4.53; C -1.46 -1.59 -3.25; H -2.17 -1.28 -4.03; C -1.94 -1.92 -1.99; H -3.01 -1.89 -1.78; O 0.15 -0.90 1.66"}], "lowest_complexes_found": [{"what": "the reactants' complex", "enthalpy_over_the_free_reactants_at_298_K_kJ_mol": {"ωB97M-V": -195.3, "PW6B95-D3(BJ)": -206.2, "PBE0-D3(BJ)": -212.1, "r²SCAN-D4": -252.7, "range": "57.4 kJ/mol, 27% of their mean size", "signs": "agree"}, "entropy_at_298_K_J_mol_K": -92.6, "parting": ["C–H 1.10 Å, order 0.96"], "forming": ["O–H 2.80 Å, order 0.00"], "other_bonds_between_the_two": ["Ru–O 1.72 Å, order 1.62"], "charge_on_the_first_reactants_atoms_e": 0.41, "spin_on_them": 1.48}]}], "rates": {"°C": [100, 200, 300, 400], "log10_rate_constant_cm3_per_molecule_and_s": {"ωB97M-V": [-9.2, -9.2, -9.2, -9.1], "PW6B95-D3(BJ)": [-9.2, -9.2, -9.2, -9.1], "PBE0-D3(BJ)": [-9.2, -9.2, -9.2, -9.1], "r²SCAN-D4": [-9.2, -9.2, -9.2, -9.1], "range": [0.0, 0.0, 0.0, 0.0]}, "ωB97M-V_log10_chance_per_collision": [0.0, 0.0, 0.0, 0.0], "ωB97M-V_limited_at_300_°C_by": "the reactants' meeting, so this is only a ceiling, and the need to line up can make the real rate far lower", "ωB97M-V_tunnelling_factor_at_the_highest_saddle": [1.0, 1.0, 1.0, 1.0]}, "doubts": ["Some of these results are doubtful; see the notes after them."], "notes_on_the_results": {"doubts": ["Its highest saddle lies below the free reactants in electronic energy, where transition-state theory overstates the rate. No barrier was sought on the way into the complex before it.", "At 100 °C and 1 bar a complex's free energy in ωB97M-V is 142 kJ/mol under both the free reactants' and the products'. So once collisions have cooled it the pair can be held there, and the products may come far more slowly than this rate, which counts only free reactants."]}, "run_times": ["search over shapes, conformers and spins, with the learned potential OrbMol-v2, 2 runs (28 to 29 atoms): 184 to 203 s each on 16 vCPUs (AMD EPYC).", "ωB97X-D3(BJ) relaxations and vibrations, and single points in four functionals, in PySCF (29 atoms): 4,377 s on 8 vCPUs (AMD EPYC).", "ωB97X-D3(BJ) relaxations and vibrations, and single points in four functionals, in PySCF, 2 runs (1 to 2 atoms): 5 to 7 s each on 4 vCPUs (AMD EPYC).", "ωB97X-D3(BJ) relaxations and vibrations, and single points in four functionals, in PySCF (28 atoms): 6,831 s on 16 vCPUs (AMD EPYC).", "search over shapes, conformers and spins, with the learned potential OrbMol-v2 (2 atoms): 9 s on 4 vCPUs (Intel Xeon).", "search for a reaction's path, with the learned potential OrbMol-v2, 2 runs (30 atoms): 2,006 to 2,128 s each on 16 vCPUs (AMD EPYC).", "ωB97X-D3(BJ) saddle search and vibrations, and single points in four functionals, in PySCF (30 atoms): 6,071 s on 16 vCPUs (AMD EPYC).", "ωB97X-V saddle search and vibrations, and single points in four functionals, in PySCF (30 atoms): 6,687 s on 32 vCPUs (AMD EPYC).", "ωB97X-D3(BJ) relaxation of a complex, its vibrations, and single points in four functionals, in PySCF (30 atoms): 6,066 s on 16 vCPUs (Intel Xeon)."]}